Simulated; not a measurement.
{"what": "One F atom of 25 eV hits Si(100)-(2×1), with one Br on each dimer atom, along the normal, as an ion from a plasma would", "aimed_at": "point 1 of an evenly scattered sequence", "series": "Other records change one of the energy, the projectile, the angle, the aim and the surface.", "method": "Born–Oppenheimer dynamics on r²SCAN forces from plane-wave PAW DFT in VASP, at a cutoff of 400 eV, with the PAW files Si_GW, H_GW, Br_GW and F_GW_new, the Γ point, Gaussian smearing of 0.08 eV and no dipole correction. Our script moved the atoms by velocity Verlet, with a varying time step. The slab was relaxed in r²SCAN, to forces of 0.04 eV/Å, and starts at rest, with no thermal or zero-point motion. The F arrives as a neutral atom with 25 eV far from the surface, and stands for an ion that has been neutralised on its way in. It starts spin-polarised, and the total spin is free to change. The atoms at the slab's back are on weak springs, with friction and a mass of at least 16 daltons, so that they take up the shock as a deep solid would. Atoms over 6.1 Å to the side of the first contact have a weaker friction, which takes up what would have spread sideways, unless the projectile has touched them or they're off their sites. Spin-polarised states are tried as atoms come loose. They're also tried every 70 steps while a bond is broken. From 204 fs on, up to 32 more trials come every four steps while a recoil of B, C, N, O, S, Se, Mo or W that has been torn from its bonds has no moment, or has come back with a high spin (when a lower one is tried), and up to 20 of them every ten steps while a bond is broken and there's no spin. A torn recoil counts as loose. If a trial's state is lower, and the atom or group that gains the moment is loose, that gets the difference back as motion, having been pulled back by too high a state. Otherwise the difference is lost. Whatever comes clear of the slab is taken out of the cell, and its energy is corrected for the rest of its way by calculating it and the slab apart. The run ends 60 fs after the last atom had 1 eV or was on its way out, or at a limit of time or steps. It goes on for up to 510 fs after the hardest collision while a halogen, or a projectile heavier than He, is driven in and most of the energy is potential, since it may then rebound. If a bond has changed, an atom other than H is over 2 Å from its place, or the slab has gained or lost an atom, it's then relaxed with its back held, which is a sudden quench.", "surface": "The slab was cut from the bulk crystal, with 7 atomic layers and an H-capped back. The lowest 2 layers and their H are held. For this impact it was repeated sideways, to 2 times the area and thickened by 2.7 Å of its crystal. The cell is Si₁₄₄Br₁₆H₃₂, over 236 Å², and 13.7 Å thick. Here only 64 atoms count as its back, and the rest are free.", "known_errors": "This is one trajectory, and no yield or mean. The first collision changes smoothly with the aim and the energy, but what leaves and what damage stays can change wholly with a shift of a few tenths of an Å, as a real surface's vibrations would bring. The surface is undamaged, where one under a plasma is soon disordered. The electrons stay in their ground state, so an ion's neutralisation energy and any heating of the electrons are left out. Along the part of its path that lies no more than 1 Å outside the slab, Lindhard and Scharff's formula puts the projectile's loss to them at 2.3 eV (9% of its energy), which is only a rough guide for so slow an atom. The usual cells' sizes and frictions were tested with the learned potential NEP89 and a ZBL repulsion, on 780 impacts of Ar at 25 to 75 eV on 13 surfaces, against cells of about 800 to 1,500 atoms, which for the amorphous ones were wider but no deeper. The projectile's fate was the same in 97%, and the energy that it kept differed by a mean 0.4% of the impact's. Where either cell lost an atom off its top, both lost as many in about 70%. The counts of broken bonds differed by 28% of their mean. This sort of impact hasn't been checked against measurements.", "depths": "Depths count down from the host's top, which is the highest atom of its own elements in the slab at rest, outside any loose molecule, and are negative above that. Bonds are judged by distance.", "first_atoms_near_the_line_of_flight_in_r²SCAN": [{"atom": "Br", "depth_Å": -2.1, "off_the_line_by_Å": 0.93, "bonded_to": "1 Si", "its_shortest_bond_Å": 2.22, "Bader_charge_e": -0.65}, {"atom": "Si", "depth_Å": 0.0, "off_the_line_by_Å": 0.7, "bonded_to": "3 Si and 1 Br", "its_shortest_bond_Å": 2.22, "Bader_charge_e": 0.69}, {"atom": "Si", "depth_Å": 1.2, "off_the_line_by_Å": 1.33, "bonded_to": "4 Si", "its_shortest_bond_Å": 2.35}, {"atom": "Si", "depth_Å": 2.69, "off_the_line_by_Å": 1.8, "bonded_to": "4 Si", "its_shortest_bond_Å": 2.33}], "outcome_in_r²SCAN": "The F stays, and once relaxed lies 0.6 Å above the host's top, bonded to 1 Si (1.61 Å). Nothing leaves within 582 fs. Once relaxed, atoms of the slab that have moved by over 1 Å: 1 Si and 1 Br (the deepest began level with the host's top). The furthest move is 1.19 Å. Bonds between its remaining atoms that are broken: 1 Si–Si. New ones: none.", "the_trajectory_in_r²SCAN": {"fs": 582, "steps": 298, "the_projectile's_greatest_depth_Å": 0.15, "its_closest_approaches_Å": {"Br": 1.27, "Si": 1.12}, "greatest_kinetic_energy_of_one_of_the_slab's_atoms_eV": {"Si": {"in_the_trajectory": 14.52, "from_a_head-on_collision_of_two_free_atoms": 24.07}, "Br": {"in_the_trajectory": 5.0, "from_a_head-on_collision_of_two_free_atoms": 15.52}}, "where_the_energy_is_at_the_end_eV": {"the_motion_of_all_that_left": 0.0, "the_motion_of_all_that_stayed": 6.53, "potential_energy": 9.12, "taken_up_by_friction": 9.26, "lost_by_the_total's_error": 0.1}, "some_steps": {"columns": ["fs", "the projectile's depth, Å", "its kinetic energy, eV", "its nearest atom, Å", "the slab's kinetic energy, eV", "the potential energy, eV"], "rows": [[0.6, -5.36, 25.46, "Br 3.39", 0.0, -0.46], [4.5, -4.73, 25.54, "Br 2.79", 0.0, -0.55], [8.4, -4.1, 25.72, "Br 2.21", 0.0, -0.71], [12.3, -3.47, 24.32, "Br 1.66", 0.01, 0.65], [16.6, -2.86, 15.1, "Br 1.28", 0.88, 9.07], [21.6, -2.41, 18.81, "Br 1.60", 4.55, 1.61], [26.1, -2.07, 20.57, "Br 2.22", 5.12, -0.7], [30.4, -1.74, 20.87, "Br 2.57", 5.11, -0.98], [44.7, -0.61, 4.14, "Si 1.12", 8.03, 13.03], [68.4, -0.39, 3.25, "Si 2.15", 17.45, 4.28], [160.0, -1.13, 1.78, "Si 1.71", 6.49, 16.0], [363.5, -0.94, 1.01, "Si 1.65", 8.79, 10.67], [561.2, -0.42, 0.35, "Si 1.64", 6.3, 9.45]]}}, "the_hardest_collision": {"about": "The step with the greatest force on the projectile, before anything had left. Its potential energy counts from the slab at rest and the projectile far away, and is a single point in each method on r²SCAN's structures. ", "fs": 44.7, "depth_Å": -0.61, "nearest_atom": "Si", "distance_Å": 1.12, "r²SCAN_force_eV_per_Å": 71.0, "the_projectile's_kinetic_energy_eV": 4.14, "potential_energy_eV": {"r²SCAN": 13.04, "r²SCAN+rVV10": 12.93, "PBEsol": 12.36, "RPBE": 13.89}, "the_methods'_spread": "1.53 eV, which is 6% of the impact's energy"}, "afterwards": {"about": "The slab was relaxed in r²SCAN to forces of 0.05 eV/Å, which can leave a few tenths of an eV of strain. The lasting energy is that of this slab over the untouched slab's and the free projectile's. The other methods' are single points on r²SCAN's structures. One k-point couples the damage to its periodic images, so each method's value includes +0.07 eV, by which a shifted 2×2 mesh changes r²SCAN's on the same structures.", "lasting_energy_eV (negative is downhill)": {"r²SCAN": -3.22, "r²SCAN+rVV10": -3.33, "PBEsol": -3.55, "RPBE": -2.64}, "methods_on_its_sign": "they agree", "starting_places_with_no_like_atom_within_1_Å": "1 Si and 1 Br", "net_moment_before_and_after_μB": [0.0, 1.0], "the_projectile's_place": "-0.25 1.24 0.60", "the_furthest_moves_of_over_1_Å": ["Br from 0.93 0.06 2.10 to 1.72 -0.75 1.74", "Si from -1.30 2.28 -0.01 to -2.11 3.10 0.06"]}, "starting_structure": {"about": "36 atoms at and beneath the first contact, relaxed in r²SCAN. All places are in Cartesian Å, with x and y from the aim, and z from the host's top. The line of flight crosses x = y = 0 at z = 4.09.", "cell": [[10.872, 10.872, 0.0], [-10.872, 10.872, 0.0], [0.0, 0.0, 27.7]], "r²SCAN_gap_on_these_k-points_eV": 1.2, "atoms": ["Br 0.93 0.06 2.10", "Br -1.79 -2.66 2.10", "Br -1.81 2.79 2.10", "Br 3.63 -2.65 2.10", "Br -4.53 0.07 2.10", "Br 3.64 2.78 2.10", "Br 0.91 -5.36 2.10", "Br 0.91 5.51 2.10", "Si 0.41 0.57 0.00", "Si -1.30 2.28 -0.01", "Si -2.31 -2.15 0.00", "Si -4.01 -0.44 -0.01", "Si 3.13 3.29 0.00", "Si 1.42 5.00 -0.01", "Si 4.14 -3.16 -0.01", "Si 1.42 -5.87 -0.01", "Si -0.51 -1.23 -1.20", "Si 2.21 1.49 -1.20", "Si -3.23 -3.94 -1.20", "Si -3.09 1.36 -1.21", "Si -0.38 4.08 -1.21", "Si 2.34 -4.08 -1.21", "Si 5.06 -1.36 -1.21", "Si -5.81 -1.36 -1.21", "Si 0.91 -2.65 -2.45", "Si 3.63 0.07 -2.45", "Si -4.52 2.79 -2.45", "Si -1.80 -5.37 -2.45", "Si -1.80 0.06 -2.69", "Si 0.92 2.78 -2.69", "Si -4.52 -2.66 -2.69", "Si 2.28 -1.29 -3.84", "Si -0.44 -4.01 -3.84", "Si -0.44 1.42 -4.02", "Si -3.16 -1.30 -4.02", "Si 0.95 0.03 -5.29"]}, "run_times": ["r²SCAN relaxation in VASP (192 atoms): 1,240 s on 32 vCPUs (AMD EPYC).", "single points of a free atom or molecule in VASP, in several spin states (r²SCAN) (1 atoms): 80 s on 16 vCPUs (AMD EPYC).", "a leg of a r²SCAN trajectory in VASP, 15 runs (193 atoms): 4,830 to 13,485 s each on 32 vCPUs (AMD EPYC, Intel Xeon).", "single points in VASP (r²SCAN, r²SCAN+rVV10, PBEsol, RPBE), 3 runs (192 to 193 atoms): 563 to 1,420 s each on 32 vCPUs (AMD EPYC, Intel Xeon).", "single points of a free atom or molecule in VASP, in several spin states (r²SCAN, r²SCAN+rVV10, PBEsol, RPBE) (1 atoms): 267 s on 16 vCPUs (AMD EPYC).", "r²SCAN relaxation in VASP, after an impact (193 atoms): 8,301 s on 32 vCPUs (AMD EPYC).", "single point in VASP (r²SCAN), 2 runs (192 to 193 atoms): 621 to 1,188 s each on 32 vCPUs (AMD EPYC).", "r²SCAN single point in VASP, with Bader's charges by critic2 (192 atoms): 284 s on 32 vCPUs (AMD EPYC)."]}